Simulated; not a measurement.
{"series": "Pairs of a vacancy of Hf with a defect on a site of O in polar orthorhombic HfO2, at the charge -3", "what_changes": "the partner", "about": "These values are gathered from the members' own records, and the series may have further members that aren't given here. A pair of members is compared in the methods that have both. The methods disagree on it if two put it in opposite orders, each by more than any stated margin, and it's otherwise too close to tell if one is within that margin. Signs are counted likewise. A percentage is null where the mean size is within the margin. Agreement between methods doesn't show that they're right.", "quantities": [{"quantity": "the relaxation volume with the Fermi level tied to the valence band's edge, in Å³", "methods_and_checks": ["Plane-wave PAW DFT, from supercells' stresses, with each method on its own lattice. Against measurements, and as a share of their mean size, HSE06 missed the volumes of 12 dopants in Si, Ge, GaAs and diamond by 20% on average, the pressure shifts of 16 levels in Si, Ge, GaAs and InP by 19%, and the traceless dipoles of 6 defects in Si and diamond by 26%, with every clear sign right. Most of those levels' shifts are largely the band's own. No other host was checked, and so no oxide or nitride."], "members": [{"member": "F on a site of O", "HSE06": 7.8, "DD-r²SCAN": 7.5, "r²SCAN": 7.3}, {"member": "a vacancy of O", "HSE06": 7.1, "DD-r²SCAN": 7.1, "r²SCAN": 6.9}], "agreement": {"margin": 0.7, "all methods": {"on_each_member's_sign": {"agree": 2, "disagree": 0}, "on_each_pair's_order": {"agree": 0, "disagree": 0, "too_close_to_tell": 1}}, "DD-r²SCAN against HSE06": {"on_each_member's_sign": {"agree": 2, "disagree": 0}, "on_each_pair's_order": {"agree": 0, "disagree": 0, "too_close_to_tell": 1}, "mean_difference": -0.15, "mean_absolute_difference_as_percent_of_the_mean_size": 2.0, "mean_absolute_difference_in_changes_between_members_as_percent_of_their_mean_size": 42.9}, "r²SCAN against HSE06": {"on_each_member's_sign": {"agree": 2, "disagree": 0}, "on_each_pair's_order": {"agree": 0, "disagree": 0, "too_close_to_tell": 1}, "mean_difference": -0.35, "mean_absolute_difference_as_percent_of_the_mean_size": 4.7, "mean_absolute_difference_in_changes_between_members_as_percent_of_their_mean_size": 42.9}}}]}